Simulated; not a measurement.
{"material": "Fd-3m Ge(111) on Fm-3m Mg₂Si(111)", "family": "junctions of semiconductors and insulators", "design": {"substrate": "Mg2Si", "film": "Ge", "fit": 1}, "method": "One abrupt interface between two stoichiometric slabs in vacuum, at 0 K, with the film strained to the substrate. Indices are on the axes of each space group's standard setting. Each crystal was relaxed beforehand in r²SCAN+rVV10 in VASP. The learned potential PET-MAD ranked its faces and endings, and with D3 chose the arrangement, and but for magnetic metals and some other magnets set the film's thinning and inner displacements and each slab's far face, which DFT holds as they are. r²SCAN+rVV10 in our DFT code (PAW, 480 eV, dipole correction) relaxed up to 6 Å on each side of the interface, and the same atoms of each slab alone, for up to three pairs of endings. The values are those of the pair with the highest work of separation less the cost of its two cuts, which is the potential's less what the bare slabs gain in DFT. Band edges are those of the unstrained bulk crystals in HSE06, plus any spin–orbit shift from r²SCAN in VASP, lined up by the atoms' potentials in each slab's middle, and followed to the interface along any field there.", "check_against_measurements": {"summary": "The valence offsets were compared with published measurements on 103 pairs, whatever face was measured, and the conduction offsets on 40, many of them derived from measured gaps. They were 0.91 and 0.93 eV off (root mean square). Half of the valence offsets were within 0.38 eV, but 19 missed by over 1 eV, and the worst by 3.9 eV. Sorted afterwards, those with a face that is said to be made neutral by a partly filled plane, or with a warning of a field, did no better than predicting no change, and those with a gap of over 6 eV were about 1.2 eV off. The work and the dipole are unchecked. About a fifth of the library was added after this comparison: most of its magnets, ordered alloys and semimetals, every crystal of over 24 atoms, and those with Pr, Nd or a noble gas.", "properties": {"valence offset": {"bar": "missed, with a mean error in a change of 0.92 eV, against a bar of 0.35 and 1.76 for predicting no change", "least_change_taken_as_resolved": "0.95 eV"}, "conduction offset": {"bar": "missed, with a mean error in a change of 0.70 eV, against a bar of 0.35 and 1.42 for predicting no change", "least_change_taken_as_resolved": "0.95 eV"}}}, "known_limit": "Our DFT code often warns that a k-mesh, which is shifted off Γ, lacks the crystal's symmetry. For 107 bulk crystals with that warning, the HSE06 gaps were within 0.1 eV of VASP's. Its effect on the slabs is untested.", "warnings": ["Nothing tests how far the two crystals would react in time, or whether this interface could be grown. Other faces, endings or oxygen contents can give very different values."], "caution": "Some of these results are doubtful; see the notes after them.", "substrate": {"formula": "Mg2Si", "space_group": "Fm-3m", "lattice_lengths_A": [6.322, 6.322, 6.322], "face": "(111)", "cells_in_the_ending": 1, "outer_planes_before_relaxing": "Mg, Si at 0.9 Å, Mg at 1.8 Å", "on_the_relaxed_bare_face": "each element's outermost atom lies at a depth of 0.0 Å for Mg and 0.7 Å for Si", "hse06_gap_eV": 0.54, "r2scan_rvv10_gap_without_spin_orbit_coupling_eV": 0.4, "spin_orbit_coupling_included": false, "bare_ionisation_energy_eV": 3.44, "bare_electron_affinity_eV": 2.9}, "film": {"formula": "Ge", "space_group": "Fd-3m", "lattice_lengths_A": [5.658, 5.658, 5.658], "face": "(111)", "cells_in_the_ending": 1, "outer_planes_before_relaxing": "Ge, Ge at 0.8 Å", "note": "The lattice lengths are the unstrained crystal's, and the bare levels the strained film's.", "hse06_gap_eV": 0.67, "r2scan_rvv10_gap_without_spin_orbit_coupling_eV": 0.44, "spin_orbit_coupling_included": true, "bare_ionisation_energy_eV": 4.78, "bare_electron_affinity_eV": 4.11}, "fit": "4 cells of Ge(111) on 3 of Mg₂Si(111), with [1-10] along [1-21], in 51.9 Å² and 123 atoms; the film is strained by −3.2% and −3.2% in the plane and +1.9% along its normal", "values": {"valence_offset_eV": 0.51, "conduction_offset_eV": 0.64, "work_of_separation_J_per_m2": 1.22, "shortest_distance_across_A": 2.61, "interface_dipole_eV": 1.85, "alignment": "staggered (type II), with the lower conduction edge in Mg₂Si and the higher valence edge in Ge"}, "standard_errors": {}, "definitions": {"valence_offset_eV": "The film's valence edge less the substrate's.", "conduction_offset_eV": "The film's conduction edge less the substrate's.", "work_of_separation_J_per_m2": "The energy to part the interface into two relaxed slabs, with the film still strained.", "shortest_distance_across_A": "The shortest distance between an atom of the substrate and one of the film.", "interface_dipole_eV": "How far joining raises the film's levels against the substrate's, from where a common vacuum level puts them."}, "search": ["the learned potential PET-MAD, with D3's dispersion, relaxed 32 placings, and has a work of separation of 1.35 J/m² for this one", "Mg₂Si ends, before relaxing and in one cell of its face, in Mg, Si at 0.9 Å, Mg at 1.8 Å", "Ge ends, before relaxing and in one cell of its face, in Ge, Ge at 0.8 Å", "the far face of Ge, away from the interface, is capped with hydrogen, which the count of atoms includes"], "other_endings": [], "bonding": "shortest distance across 2.61 Å (Ge–Si, the film's atom first); contacts within 1.17 times their covalent radii and 0.7 Å of both atoms' shortest: Ge–Si 1.9 per nm² at 2.61 Å, Ge–Mg 5.8 per nm² at 2.63 Å", "structure": {"cell_A": [[0.0, 7.743, 0.0], [-6.705, -3.871, 0.0], [0.0, 0.0, 61.44]], "symbols": "Mg Si Mg Mg Si Mg Mg Si Mg Mg Si Mg Mg Si Mg Mg Si Mg Mg Si Mg Mg Si Mg Mg Si Mg Mg Si Mg Mg Si Mg Mg Si Mg Mg Si Mg Mg Si Mg Mg Si Mg Mg Si Mg Mg Si Mg Mg Si Mg Mg Si Mg Mg Si Mg Mg Si Mg Ge Ge Ge Ge Ge Ge Ge Ge Ge Ge Ge Ge Ge Ge H Ge Ge Ge Ge Ge Ge Ge Ge Ge Ge Ge Ge Ge Ge H Ge Ge Ge Ge Ge Ge Ge Ge Ge Ge Ge Ge Ge Ge H Ge Ge Ge Ge Ge Ge Ge Ge Ge Ge Ge Ge Ge Ge H", "substrate_atoms": 63, "positions_from_the_learned_potential_A": [[-4.47, 2.58, 6.55], [-4.47, 0.0, 7.23], [-2.23, 1.29, 8.22], [-4.47, 0.0, 10.0], [-2.23, 1.29, 10.93], [-4.47, 2.58, 11.83], [-2.24, 1.29, 13.65], [-4.47, 2.58, 14.56], [-4.47, -0.0, 15.48], [-4.47, 2.58, 17.3], [-4.47, -0.0, 18.21], [-2.24, 1.29, 19.13], [-4.47, -0.0, 20.95], [-2.24, 1.29, 21.86], [-4.47, 2.58, 22.78], [-2.24, 1.29, 24.6], [-4.47, 2.55, 25.5], [-4.47, -0.0, 26.35], [-4.47, 2.53, 28.32], [-4.47, 0.0, 29.67], [-2.06, 1.38, 30.12], [-6.71, -1.29, 6.55], [-6.71, -3.87, 7.23], [-4.47, -2.58, 8.22], [-6.7, 3.87, 10.0], [-4.47, -2.58, 10.93], [-0.0, 2.58, 11.83], [-4.47, -2.58, 13.65], [-6.71, -1.29, 14.56], [0.0, 0.0, 15.48], [-6.71, -1.29, 17.3], [0.0, 0.0, 18.21], [-4.47, -2.58, 19.13], [0.0, 0.0, 20.95], [-4.47, 5.16, 21.86], [-6.71, -1.29, 22.78], [-4.47, 5.16, 24.6], [-6.68, -1.27, 25.5], [-0.0, 7.74, 26.42], [-6.67, -1.27, 28.32], [-0.0, 7.74, 29.01], [-4.49, 4.96, 30.12], [-2.23, -1.29, 6.55], [-2.23, 3.87, 7.23], [-6.7, 1.29, 8.22], [-2.23, 3.87, 10.0], [-6.7, 1.29, 10.93], [-2.24, 6.45, 11.83], [-0.0, 5.16, 13.65], [-2.24, 6.45, 14.56], [-2.24, 3.87, 15.48], [-2.24, 6.45, 17.3], [-2.24, 3.87, 18.21], [-0.0, 5.16, 19.13], [-2.24, 3.87, 20.95], [0.0, 5.16, 21.86], [-2.24, 6.45, 22.78], [0.0, 5.16, 24.6], [-2.26, -1.28, 25.5], [-2.24, 3.87, 26.44], [-2.28, -1.27, 28.32], [-2.24, 3.87, 29.05], [-0.17, 5.27, 30.12], [-0.02, 3.87, 53.35], [-1.14, 5.8, 52.51], [-1.14, 5.8, 50.07], [-2.26, 3.87, 49.19], [-2.26, 3.88, 46.74], [-0.02, 3.88, 45.86], [-0.02, 3.88, 43.41], [-1.14, 5.81, 42.53], [-1.14, 5.81, 40.08], [-2.26, 3.88, 39.2], [-2.25, 3.88, 36.73], [-6.7, -0.02, 35.84], [-0.03, 3.88, 33.37], [-1.1, 5.86, 32.49], [-0.02, 3.87, 54.89], [-0.02, -0.0, 53.35], [-1.14, 1.93, 52.51], [-1.14, 1.93, 50.07], [-2.26, -0.0, 49.19], [-2.26, 0.0, 46.74], [-0.02, 0.0, 45.86], [-0.02, 0.0, 43.41], [-1.14, 1.94, 42.53], [-1.14, 1.94, 40.08], [-2.26, 0.0, 39.2], [-2.26, 0.02, 36.77], [-0.02, 0.0, 35.93], [-0.01, 0.01, 33.51], [-1.11, 1.9, 32.5], [-0.02, -0.0, 54.89], [-3.37, 1.93, 53.35], [-4.49, 3.87, 52.51], [-4.49, 3.87, 50.07], [-5.61, 1.93, 49.19], [-5.61, 1.94, 46.74], [-3.37, 1.94, 45.86], [-3.37, 1.94, 43.41], [-4.49, 3.88, 42.53], [-4.49, 3.88, 40.08], [-5.61, 1.94, 39.2], [-5.61, 1.92, 36.77], [-3.4, 1.94, 35.84], [-3.36, 1.96, 33.37], [-4.53, 3.88, 32.5], [-3.37, 1.93, 54.89], [-3.37, -1.94, 53.35], [-4.49, -0.0, 52.51], [-4.49, -0.0, 50.07], [-5.61, -1.94, 49.19], [-5.61, -1.93, 46.74], [-3.37, -1.93, 45.86], [-3.37, -1.93, 43.41], [-4.49, 0.0, 42.53], [-4.49, 0.0, 40.08], [-5.61, -1.93, 39.2], [-5.58, -1.93, 36.77], [-3.36, -1.9, 35.84], [-3.35, 5.8, 33.37], [-4.48, 0.0, 32.34], [-3.37, -1.94, 54.89]], "relaxed_positions_A": [[-4.47, 2.58, 6.55], [-4.47, 0.0, 7.23], [-2.23, 1.29, 8.22], [-4.47, 0.0, 10.0], [-2.23, 1.29, 10.93], [-4.47, 2.58, 11.83], [-2.24, 1.29, 13.65], [-4.47, 2.58, 14.56], [-4.47, 0.0, 15.48], [-4.47, 2.58, 17.3], [-4.47, 0.0, 18.21], [-2.24, 1.29, 19.13], [-4.47, 0.0, 20.95], [-2.24, 1.29, 21.86], [-4.47, 2.58, 22.78], [-2.24, 1.29, 24.6], [-4.47, 2.56, 25.54], [-4.47, 0.0, 26.36], [-4.47, 2.54, 28.36], [-4.47, 0.0, 29.69], [-2.1, 1.35, 30.1], [-6.71, -1.29, 6.55], [-6.71, -3.87, 7.23], [-4.47, -2.58, 8.22], [-6.7, 3.87, 10.0], [-4.47, -2.58, 10.93], [0.0, 2.58, 11.83], [-4.47, -2.58, 13.65], [-6.71, -1.29, 14.56], [0.0, 0.0, 15.48], [-6.71, -1.29, 17.3], [0.0, 0.0, 18.21], [-4.47, -2.58, 19.13], [0.0, 0.0, 20.95], [-4.47, 5.16, 21.86], [-6.71, -1.29, 22.78], [-4.47, 5.16, 24.6], [-6.69, -1.28, 25.54], [-0.0, 7.74, 26.42], [-6.68, -1.27, 28.36], [-0.0, 7.74, 29.05], [-4.49, 5.02, 30.1], [-2.23, -1.29, 6.55], [-2.23, 3.87, 7.23], [-6.7, 1.29, 8.22], [-2.23, 3.87, 10.0], [-6.7, 1.29, 10.93], [-2.24, 6.45, 11.83], [0.0, 5.16, 13.65], [-2.24, 6.45, 14.56], [-2.24, 3.87, 15.48], [-2.24, 6.45, 17.3], [-2.24, 3.87, 18.21], [0.0, 5.16, 19.13], [-2.24, 3.87, 20.95], [0.0, 5.16, 21.86], [-2.24, 6.45, 22.78], [0.0, 5.16, 24.6], [-2.26, -1.28, 25.54], [-2.24, 3.87, 26.44], [-2.27, -1.27, 28.36], [-2.24, 3.87, 29.1], [-0.12, 5.25, 30.11], [-0.01, 3.87, 53.25], [-1.13, 5.81, 52.41], [-1.13, 5.81, 49.97], [-2.25, 3.87, 49.09], [-2.25, 3.88, 46.64], [-0.01, 3.88, 45.76], [-0.01, 3.88, 43.31], [-1.13, 5.81, 42.43], [-1.13, 5.81, 39.99], [-2.25, 3.88, 39.11], [-2.25, 3.88, 36.63], [-6.7, -0.01, 35.77], [-0.02, 3.9, 33.31], [-1.14, 5.86, 32.45], [-0.01, 3.87, 54.79], [-0.01, -0.0, 53.25], [-1.13, 1.94, 52.41], [-1.13, 1.94, 49.97], [-2.25, 0.0, 49.09], [-2.25, 0.01, 46.64], [-0.01, 0.01, 45.76], [-0.01, 0.01, 43.31], [-1.13, 1.94, 42.43], [-1.13, 1.94, 39.99], [-2.25, 0.01, 39.11], [-2.26, 0.02, 36.68], [-0.01, 0.01, 35.85], [-0.01, 0.0, 33.43], [-1.08, 1.93, 32.46], [-0.01, 0.0, 54.79], [-3.36, 1.94, 53.25], [-4.48, 3.87, 52.41], [-4.48, 3.87, 49.97], [-5.6, 1.94, 49.09], [-5.6, 1.94, 46.64], [-3.36, 1.94, 45.76], [-3.36, 1.94, 43.31], [-4.48, 3.88, 42.43], [-4.48, 3.88, 39.99], [-5.6, 1.94, 39.11], [-5.61, 1.92, 36.68], [-3.39, 1.94, 35.77], [-3.34, 1.93, 33.32], [-4.52, 3.84, 32.46], [-3.36, 1.94, 54.79], [-3.36, -1.94, 53.25], [-4.48, 0.0, 52.41], [-4.48, 0.0, 49.97], [-5.6, -1.93, 49.09], [-5.6, -1.93, 46.64], [-3.36, -1.93, 45.76], [-3.36, -1.93, 43.31], [-4.48, 0.01, 42.43], [-4.48, 0.01, 39.99], [-5.6, -1.93, 39.11], [-5.58, -1.93, 36.68], [-3.36, -1.9, 35.77], [-3.38, 5.79, 33.32], [-4.48, 0.01, 32.3], [-3.36, -1.94, 54.79]], "largest_force_eV_per_A": 0.049}, "notes_on_the_results": {"warnings": ["The slab of Ge carries a field, by which its levels are put 0.14 eV higher at the interface than in its middle. The values are less sure for that.", "Alone, the slab of Ge has states deep in its gap, as a face that isn't fully reconstructed does. Its bare levels, the dipole and the work may therefore be far from a real surface's, and so may the line-up where the crystals hardly bond.", "The joined cell has next to no gap in r²SCAN, so the offsets depend on how the states there are filled."]}, "run_times": ["structure search with the learned potential PET-MAD and D3 (123 atoms): 125 s on 16 vCPUs (AMD EPYC).", "r²SCAN+rVV10 potentials and edges of a bulk crystal in our DFT code, 2 runs (2 to 3 atoms): 3 to 5 s each on 16 vCPUs (AMD EPYC).", "HSE06 band edges of a bulk crystal in our DFT code, 2 runs (2 to 3 atoms): 4 to 7 s each on 16 vCPUs (AMD EPYC).", "r²SCAN+rVV10 relaxation of a slab in our DFT code, 3 runs (60 to 123 atoms): 178 to 834 s each on 16 vCPUs (Intel Xeon).", "r²SCAN+rVV10 single point of a slab in our DFT code, 3 runs (60 to 123 atoms): 58 to 336 s each on 16 vCPUs (Intel Xeon)."]}